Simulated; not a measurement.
{"material": "Fm-3m MgO(100) on Pm-3m Mg₃NF₃(100)", "family": "junctions of semiconductors and insulators", "design": {"substrate": "Mg3NF3", "film": "MgO", "fit": 1}, "method": "One abrupt interface between two stoichiometric slabs in vacuum, at 0 K, with the film strained to the substrate. Indices are on the axes of each space group's standard setting. Each crystal was relaxed beforehand in r²SCAN+rVV10 in VASP. The learned potential PET-MAD ranked its faces and endings, and with D3 chose the arrangement, and but for magnetic metals and some other magnets set the film's thinning and inner displacements and each slab's far face, which DFT holds as they are. r²SCAN+rVV10 in our DFT code (PAW, 480 eV, dipole correction) relaxed up to 6 Å on each side of the interface, and the same atoms of each slab alone, for up to three pairs of endings. The values are those of the pair with the highest work of separation less the cost of its two cuts, which is the potential's less what the bare slabs gain in DFT. Band edges are those of the unstrained bulk crystals in HSE06, plus any spin–orbit shift from r²SCAN in VASP, lined up by the atoms' potentials in each slab's middle, and followed to the interface along any field there.", "check_against_measurements": {"summary": "The valence offsets were compared with published measurements on 103 pairs, whatever face was measured, and the conduction offsets on 40, many of them derived from measured gaps. They were 0.91 and 0.93 eV off (root mean square). Half of the valence offsets were within 0.38 eV, but 19 missed by over 1 eV, and the worst by 3.9 eV. Sorted afterwards, those with a face that is said to be made neutral by a partly filled plane, or with a warning of a field, did no better than predicting no change, and those with a gap of over 6 eV were about 1.2 eV off. The work and the dipole are unchecked. About a fifth of the library was added after this comparison: most of its magnets, ordered alloys and semimetals, every crystal of over 24 atoms, and those with Pr, Nd or a noble gas.", "properties": {"valence offset": {"bar": "missed, with a mean error in a change of 0.92 eV, against a bar of 0.35 and 1.76 for predicting no change", "least_change_taken_as_resolved": "0.95 eV"}, "conduction offset": {"bar": "missed, with a mean error in a change of 0.70 eV, against a bar of 0.35 and 1.42 for predicting no change", "least_change_taken_as_resolved": "0.95 eV"}}}, "known_limit": "Our DFT code often warns that a k-mesh, which is shifted off Γ, lacks the crystal's symmetry. For 107 bulk crystals with that warning, the HSE06 gaps were within 0.1 eV of VASP's. Its effect on the slabs is untested.", "warnings": ["Nothing tests how far the two crystals would react in time, or whether this interface could be grown. Other faces, endings or oxygen contents can give very different values."], "substrate": {"formula": "Mg3NF3", "space_group": "Pm-3m", "lattice_lengths_A": [4.181, 4.181, 4.181], "face": "(100)", "cells_in_the_ending": 1, "outer_planes_before_relaxing": "Mg₂NF, MgF₂ at 2.1 Å", "on_the_relaxed_bare_face": "each element's outermost atom lies at a depth of 0.0 Å for F, 0.2 Å for Mg and 0.2 Å for N", "hse06_gap_eV": 5.48, "r2scan_rvv10_gap_without_spin_orbit_coupling_eV": 4.52, "spin_orbit_coupling_included": false, "bare_ionisation_energy_eV": 6.04, "bare_electron_affinity_eV": 0.56}, "film": {"formula": "MgO", "space_group": "Fm-3m", "lattice_lengths_A": [4.185, 4.185, 4.185], "face": "(100)", "cells_in_the_ending": 1, "outer_planes_before_relaxing": "MgO, MgO at 2.1 Å", "on_the_relaxed_bare_face": "each element's outermost atom lies at a depth of 0.0 Å for O and 0.0 Å for Mg", "note": "The lattice lengths are the unstrained crystal's, and the bare levels the strained film's.", "hse06_gap_eV": 6.69, "r2scan_rvv10_gap_without_spin_orbit_coupling_eV": 5.78, "spin_orbit_coupling_included": false, "bare_ionisation_energy_eV": 6.32, "bare_electron_affinity_eV": -0.37}, "fit": "2 cells of MgO(100) on 1 of Mg₃NF₃(100), with [010] along [010], in 17.5 Å² and 71 atoms; the film is strained by −0.1% and −0.1% in the plane and +0.3% along its normal", "values": {"valence_offset_eV": -1.11, "conduction_offset_eV": 0.1, "work_of_separation_J_per_m2": 2.1, "shortest_distance_across_A": 2.11, "interface_dipole_eV": -0.83, "alignment": "between types I and II, as the two conduction edges are nearly level"}, "standard_errors": {}, "definitions": {"valence_offset_eV": "The film's valence edge less the substrate's.", "conduction_offset_eV": "The film's conduction edge less the substrate's.", "work_of_separation_J_per_m2": "The energy to part the interface into two relaxed slabs, with the film still strained.", "shortest_distance_across_A": "The shortest distance between an atom of the substrate and one of the film.", "interface_dipole_eV": "How far joining raises the film's levels against the substrate's, from where a common vacuum level puts them."}, "search": ["the learned potential PET-MAD, with D3's dispersion, relaxed 32 placings of 2 pairs of endings, and has a work of separation of 2.33 J/m² for this one", "Mg₃NF₃ ends, before relaxing and in one cell of its face, in Mg₂NF, MgF₂ at 2.1 Å", "MgO ends, before relaxing and in one cell of its face, in MgO, MgO at 2.1 Å"], "other_endings": ["in the same DFT with Mg₃NF₃ ending in MgF₂, Mg₂NF at 2.1 Å, which ranks 0.38 J/m² behind: valence offset −0.49 eV, conduction offset +0.72 eV, dipole +0.52 eV and work of separation 1.73 J/m², with a bare ionisation energy of 5.31 eV for Mg₃NF₃ and O–Mg nearest across (its joined cell's furthest atom, of O, moved 0.13 Å)"], "bonding": "shortest distance across 2.11 Å (Mg–F, the film's atom first); contacts within 1.17 times their covalent radii and 0.7 Å of both atoms' shortest: Mg–F 5.7 per nm² at 2.11 Å, Mg–N 5.7 per nm² at 2.15 Å, O–Mg 11.4 per nm² at 2.16 Å", "structure": {"cell_A": [[4.181, 0.0, 0.0], [0.0, 4.181, 0.0], [0.0, 0.0, 51.2]], "symbols": "Mg F F Mg Mg N F Mg F F Mg Mg N F Mg F F Mg Mg N F Mg F F Mg Mg N F Mg F F Mg Mg N F Mg O Mg O Mg O Mg O Mg O Mg O Mg O Mg O Mg O Mg O Mg O Mg O Mg O Mg O Mg O Mg O Mg O Mg O", "substrate_atoms": 35, "positions_from_the_learned_potential_A": [[2.09, 2.09, 6.74], [2.08, 4.18, 6.67], [4.18, 2.09, 6.67], [4.18, 2.09, 8.77], [2.09, 4.18, 8.77], [2.09, 2.09, 8.8], [4.18, 4.18, 8.81], [2.09, 2.09, 10.89], [2.09, 4.18, 10.89], [4.18, 2.09, 10.89], [0.0, 2.09, 12.98], [2.09, 0.0, 12.98], [2.09, 2.09, 12.98], [0.0, 0.0, 12.98], [2.09, 2.09, 15.07], [2.09, 0.0, 15.07], [0.0, 2.09, 15.07], [0.0, 2.09, 17.16], [2.09, 0.0, 17.16], [2.09, 2.09, 17.16], [0.0, 0.0, 17.16], [2.09, 2.09, 19.25], [2.09, 0.0, 19.25], [0.0, 2.09, 19.25], [0.0, 2.09, 21.35], [2.09, 0.0, 21.35], [2.09, 2.09, 21.35], [0.0, 0.0, 21.36], [2.1, 2.09, 23.44], [2.09, 0.0, 23.47], [0.0, 2.09, 23.47], [0.0, 2.1, 25.57], [2.09, 0.0, 25.57], [2.09, 2.09, 25.51], [0.0, 0.01, 25.74], [0.01, 0.0, 44.51], [0.01, 2.1, 44.53], [0.01, 2.1, 42.42], [0.0, 0.01, 42.4], [0.0, 0.01, 40.33], [0.0, 2.1, 40.31], [0.01, 2.1, 38.23], [2.1, 2.1, 38.23], [0.01, 0.01, 36.13], [0.01, 2.1, 36.13], [0.01, 2.1, 34.03], [2.1, 2.1, 34.03], [0.01, 0.01, 31.94], [0.01, 2.1, 31.94], [0.01, 2.1, 29.84], [0.01, 0.01, 29.86], [0.0, 0.01, 27.84], [0.01, 2.1, 27.74], [2.1, 2.1, 44.51], [2.1, 0.01, 44.53], [2.1, 0.01, 42.42], [2.09, 2.1, 42.4], [2.1, 2.1, 40.33], [2.1, 0.01, 40.31], [2.1, 0.01, 38.23], [0.01, 0.01, 38.23], [2.1, 2.1, 36.13], [2.1, 0.01, 36.13], [2.1, 0.01, 34.03], [0.01, 0.01, 34.03], [2.1, 2.1, 31.93], [2.1, 0.01, 31.94], [2.1, 0.01, 29.84], [2.1, 2.1, 29.85], [2.1, 2.1, 27.65], [2.09, 0.01, 27.74]], "relaxed_positions_A": [[2.09, 2.09, 6.74], [2.08, 4.18, 6.67], [4.18, 2.09, 6.67], [4.18, 2.09, 8.77], [2.09, 4.18, 8.77], [2.09, 2.09, 8.8], [4.18, 4.18, 8.81], [2.09, 2.09, 10.89], [2.09, 4.18, 10.89], [4.18, 2.09, 10.89], [0.0, 2.09, 12.98], [2.09, 0.0, 12.98], [2.09, 2.09, 12.98], [0.0, 0.0, 12.98], [2.09, 2.09, 15.07], [2.09, 0.0, 15.07], [0.0, 2.09, 15.07], [0.0, 2.09, 17.16], [2.09, 0.0, 17.16], [2.09, 2.09, 17.16], [0.0, 0.0, 17.16], [2.09, 2.09, 19.25], [2.09, 0.0, 19.25], [0.0, 2.09, 19.25], [0.0, 2.09, 21.35], [2.09, 0.0, 21.35], [2.09, 2.09, 21.35], [0.0, 0.0, 21.36], [2.09, 2.09, 23.45], [2.09, 0.0, 23.46], [0.0, 2.09, 23.46], [0.0, 2.09, 25.59], [2.09, 0.0, 25.59], [2.09, 2.09, 25.51], [0.0, 0.0, 25.74], [0.0, 0.0, 44.54], [0.0, 2.09, 44.56], [0.0, 2.09, 42.46], [0.0, 0.0, 42.44], [0.0, 0.0, 40.36], [0.0, 2.09, 40.34], [0.0, 2.1, 38.26], [2.09, 2.1, 38.26], [0.0, 0.0, 36.16], [0.0, 2.1, 36.16], [0.0, 2.1, 34.06], [2.09, 2.1, 34.06], [0.0, 0.0, 31.97], [0.0, 2.1, 31.96], [0.0, 2.09, 29.86], [0.0, 0.0, 29.87], [0.0, 0.0, 27.85], [0.0, 2.09, 27.75], [2.09, 2.09, 44.54], [2.09, 0.0, 44.56], [2.09, 0.0, 42.46], [2.09, 2.09, 42.44], [2.09, 2.09, 40.36], [2.09, 0.0, 40.34], [2.09, 0.0, 38.26], [0.0, 0.0, 38.26], [2.09, 2.1, 36.16], [2.09, 0.0, 36.16], [2.09, 0.0, 34.06], [0.0, 0.0, 34.06], [2.09, 2.1, 31.96], [2.09, 0.0, 31.96], [2.09, 0.0, 29.86], [2.09, 2.09, 29.86], [2.09, 2.09, 27.66], [2.09, 0.0, 27.75]], "largest_force_eV_per_A": 0.021}, "run_times": ["structure search with the learned potential PET-MAD and D3 (71 atoms): 127 s on 16 vCPUs (AMD EPYC).", "r²SCAN+rVV10 potentials and edges of a bulk crystal in our DFT code, 2 runs (2 to 7 atoms): 6 to 17 s each on 16 vCPUs (Intel Xeon).", "HSE06 band edges of a bulk crystal in our DFT code, 2 runs (2 to 7 atoms): 4 s each on 16 vCPUs (AMD EPYC, Intel Xeon).", "r²SCAN+rVV10 relaxation of a slab in our DFT code, 5 runs (35 to 71 atoms): 25 to 104 s each on 16 vCPUs (AMD EPYC).", "r²SCAN+rVV10 single point of a slab in our DFT code, 5 runs (35 to 71 atoms): 14 to 48 s each on 16 vCPUs (AMD EPYC)."]}